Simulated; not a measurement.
{"solid": "Pt3I8", "about": "A crystal that was tested as a rival to conductors in their atomic layer deposition. It may be unstable, or no solid at these temperatures. It was relaxed from 2 structures of databases, of which the lowest goes on, with no shaking. No other forms were searched, so this needn't be the lowest or the usual one.", "method": "Plane-wave PAW DFT, with no Hubbard U or spin–orbit coupling. rev-vdW-DF2 made the structures, and the other functionals are single points on those. Each energy had a search for lower electronic states, and is extrapolated to no smearing. optB88-vdW is close kin to rev-vdW-DF2, so their agreement shows little, and RPBE has no dispersion, which leaves layered and molecular crystals strained or unbound. Every functional's thermal terms come from rev-vdW-DF2's harmonic phonons (by phonopy), at a fixed volume, with no electronic, magnetic or configurational entropy. Melting, sublimation and other changes of phase are ignored.", "lab_check": "This sort of solid hasn't been checked against measurements here.", "formation_in_eV_an_atom": {"from": "solid Pt and I₂ as an ideal gas at 1 bar", "static_energy": {"rev-vdW-DF2": -0.413, "r²SCAN+rVV10": -0.469, "optB88-vdW": -0.473, "RPBE": -0.137}, "agreement_on_that": "The methods agree on the sign, and range over 0.34 eV an atom, or 90% of their mean.", "enthalpy_at_298_K": {"rev-vdW-DF2": -0.399, "r²SCAN+rVV10": -0.454, "optB88-vdW": -0.459, "RPBE": -0.123}, "free_energy_at_200_°C": {"rev-vdW-DF2": -0.118, "r²SCAN+rVV10": -0.174, "optB88-vdW": -0.178, "RPBE": 0.158}, "free_energy_at_300_°C": {"rev-vdW-DF2": -0.061, "r²SCAN+rVV10": -0.117, "optB88-vdW": -0.121, "RPBE": 0.215}, "free_energy_at_400_°C": {"rev-vdW-DF2": -0.005, "r²SCAN+rVV10": -0.061, "optB88-vdW": -0.065, "RPBE": 0.271}}, "in_rev-vdW-DF2": {"space_group": "P4_12_12 (92)", "volume_in_Å³_an_atom": 34.29, "shortest_distances_in_Å": {"I–Pt": 2.625}, "structure": {"cell": {"a_Å": 11.866, "b_Å": 11.866, "c_Å": 10.714, "alpha": 90.0, "beta": 90.0, "gamma": 90.0}, "fractional_positions": "Pt 0.1307 0.6225 0.5081; Pt 0.8693 0.3775 0.0081; Pt 0.1225 0.3693 0.2581; Pt 0.8775 0.6307 0.7581; Pt 0.6225 0.1307 0.4919; Pt 0.3693 0.1225 0.7419; Pt 0.6307 0.8775 0.2419; Pt 0.3775 0.8693 0.9919; Pt 0.1230 0.1230 0.5000; Pt 0.3770 0.6230 0.7500; Pt 0.6230 0.3770 0.2500; Pt 0.8770 0.8770 0.0000; I 0.1276 0.3528 0.5024; I 0.8724 0.6472 0.0024; I 0.8528 0.3724 0.2524; I 0.1472 0.6276 0.7524; I 0.3528 0.1276 0.4976; I 0.3724 0.8528 0.7476; I 0.6276 0.1472 0.2476; I 0.6472 0.8724 0.9976; I 0.1245 0.8947 0.4707; I 0.8755 0.1053 0.9707; I 0.3947 0.3755 0.2207; I 0.6053 0.6245 0.7207; I 0.3753 0.0936 0.9863; I 0.4064 0.8753 0.2363; I 0.5936 0.1247 0.7363; I 0.6247 0.9064 0.4863; I 0.8753 0.4064 0.7637; I 0.1247 0.5936 0.2637; I 0.0936 0.3753 0.0137; I 0.9064 0.6247 0.5137; I 0.3873 0.6467 0.9977; I 0.8533 0.8873 0.2477; I 0.1467 0.1127 0.7477; I 0.6127 0.3533 0.4977; I 0.8873 0.8533 0.7523; I 0.1127 0.1467 0.2523; I 0.6467 0.3873 0.0023; I 0.3533 0.6127 0.5023; I 0.1053 0.8755 0.0293; I 0.6245 0.6053 0.2793; I 0.3755 0.3947 0.7793; I 0.8947 0.1245 0.5293"}, "other_forms": [{"space_group": "P4_32_12 (96)", "higher_by_eV_an_atom": 0.0}], "phonons": {"atoms_in_the_supercell": 44, "highest_in_cm⁻¹_with_no_LO–TO_splitting": 187, "zero_point_energy_in_eV_an_atom": 0.018, "entropy_at_298_K_in_J/K_a_mole_of_formula_units": 535.4}}, "Kohn–Sham_gap_in_eV_on_the_k-mesh,_which_can_miss_the_band_edges_or_a_crossing": {"rev-vdW-DF2": 0.64, "r²SCAN+rVV10": 0.77, "optB88-vdW": 0.64, "RPBE": 0.67}, "run_times": ["rev-vdW-DF2 relaxation of a crystal, 2 runs (44 atoms): 41 to 54 s each on 16 vCPUs (AMD EPYC).", "rev-vdW-DF2 single point, with a search for lower electronic states, 2 runs (44 atoms): 98 to 122 s each on 16 vCPUs (AMD EPYC).", "r²SCAN+rVV10 single point, with a search for lower electronic states (44 atoms): 305 s on 16 vCPUs (AMD EPYC).", "optB88-vdW single point, with a search for lower electronic states (44 atoms): 159 s on 16 vCPUs (AMD EPYC).", "RPBE single point, with a search for lower electronic states (44 atoms): 83 s on 16 vCPUs (AMD EPYC).", "rev-vdW-DF2 forces for phonopy's finite displacements, in the DFT code (44 atoms): 304 s on 16 vCPUs (AMD EPYC)."]}